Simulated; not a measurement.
{"material": "P2₁/c La₂Si₂O₇(011) on Amm2 BaTiO₃(010)", "family": "junctions of semiconductors and insulators", "design": {"substrate": "BaTiO3 Amm2", "film": "La2Si2O7", "fit": 1}, "method": "One abrupt interface between two stoichiometric slabs in vacuum, at 0 K, with the film strained to the substrate. Indices are on the axes of each space group's standard setting. Each crystal was relaxed beforehand in r²SCAN+rVV10 in VASP. The learned potential PET-MAD ranked its faces and endings, and with D3 chose the arrangement, and but for magnetic metals and some other magnets set the film's thinning and inner displacements and each slab's far face, which DFT holds as they are. r²SCAN+rVV10 in our DFT code (PAW, 480 eV, dipole correction) relaxed up to 6 Å on each side of the interface, and the same atoms of each slab alone, for up to three pairs of endings. The values are those of the pair with the highest work of separation less the cost of its two cuts, which is the potential's less what the bare slabs gain in DFT. Band edges are those of the unstrained bulk crystals in HSE06, plus any spin–orbit shift from r²SCAN in VASP, lined up by the atoms' potentials in each slab's middle, and followed to the interface along any field there.", "check_against_measurements": {"summary": "The valence offsets were compared with published measurements on 103 pairs, whatever face was measured, and the conduction offsets on 40, many of them derived from measured gaps. They were 0.91 and 0.93 eV off (root mean square). Half of the valence offsets were within 0.38 eV, but 19 missed by over 1 eV, and the worst by 3.9 eV. Sorted afterwards, those with a face that is said to be made neutral by a partly filled plane, or with a warning of a field, did no better than predicting no change, and those with a gap of over 6 eV were about 1.2 eV off. The work and the dipole are unchecked. About a fifth of the library was added after this comparison: most of its magnets, ordered alloys and semimetals, every crystal of over 24 atoms, and those with Pr, Nd or a noble gas.", "properties": {"valence offset": {"bar": "missed, with a mean error in a change of 0.92 eV, against a bar of 0.35 and 1.76 for predicting no change", "least_change_taken_as_resolved": "0.95 eV"}, "conduction offset": {"bar": "missed, with a mean error in a change of 0.70 eV, against a bar of 0.35 and 1.42 for predicting no change", "least_change_taken_as_resolved": "0.95 eV"}}}, "warnings": ["Only those faces of La₂Si₂O₇ that have small cells were tried, so it may have one of lower energy.", "Nothing tests how far the two crystals would react in time, or whether this interface could be grown. Other faces, endings or oxygen contents can give very different values."], "caution": "Some of these results are doubtful; see the notes after them.", "substrate": {"formula": "BaTiO3", "space_group": "Amm2", "lattice_lengths_A": [3.972, 5.668, 5.683], "face": "(010)", "cells_in_the_ending": 1, "outer_planes_before_relaxing": "O, BaTiO at 1.4 Å, O₂ at 2.8 Å (the cut goes through a plane of O₂, and leaves it partly filled, with O)", "on_the_relaxed_bare_face": "each element's outermost atom lies at a depth of 0.0 Å for O, 1.1 Å for Ba and 1.2 Å for Ti", "hse06_gap_eV": 3.52, "r2scan_rvv10_gap_without_spin_orbit_coupling_eV": 2.44, "spin_orbit_coupling_included": true, "bare_ionisation_energy_eV": 6.99, "bare_electron_affinity_eV": 3.47}, "film": {"formula": "La2Si2O7", "space_group": "P2_1/c", "lattice_lengths_A": [5.424, 8.746, 14.177], "face": "(011)", "cells_in_the_ending": 1, "outer_planes_before_relaxing": "La, La at 0.4 Å, O₂ at 0.9 Å, O₃ at 1.4 Å (the cut goes through a plane of La₂O, and leaves it partly filled, with La)", "on_the_relaxed_bare_face": "each element's outermost atom lies at a depth of 0.0 Å for La, 0.2 Å for O and 1.1 Å for Si", "note": "The lattice lengths are the unstrained crystal's, and the bare levels the strained film's.", "hse06_gap_eV": 6.95, "r2scan_rvv10_gap_without_spin_orbit_coupling_eV": 5.57, "spin_orbit_coupling_included": true, "bare_ionisation_energy_eV": 6.95, "bare_electron_affinity_eV": -0.0}, "fit": "1 cell of La₂Si₂O₇(011) on 4 of BaTiO₃(010), with [100] along [001], in 90.3 Å² and 272 atoms; the film is strained by +4.8% and +0.6% in the plane and −2.1% along its normal", "values": {"valence_offset_eV": -0.54, "conduction_offset_eV": 2.9, "work_of_separation_J_per_m2": 0.99, "shortest_distance_across_A": 2.24, "interface_dipole_eV": -0.58, "alignment": "straddling (type I), with the lower conduction edge in BaTiO₃ and the higher valence edge in BaTiO₃"}, "standard_errors": {}, "definitions": {"valence_offset_eV": "The film's valence edge less the substrate's.", "conduction_offset_eV": "The film's conduction edge less the substrate's.", "work_of_separation_J_per_m2": "The energy to part the interface into two relaxed slabs, with the film still strained.", "shortest_distance_across_A": "The shortest distance between an atom of the substrate and one of the film.", "interface_dipole_eV": "How far joining raises the film's levels against the substrate's, from where a common vacuum level puts them."}, "search": ["the learned potential PET-MAD, with D3's dispersion, relaxed 32 placings, and has a work of separation of 1.10 J/m² for this one", "BaTiO₃ ends, before relaxing and in one cell of its face, in O, BaTiO at 1.4 Å, O₂ at 2.8 Å (the cut goes through a plane of O₂, and leaves it partly filled, with O)", "La₂Si₂O₇ ends, before relaxing and in one cell of its face, in La, La at 0.4 Å, O₂ at 0.9 Å, O₃ at 1.4 Å (the cut goes through a plane of La₂O, and leaves it partly filled, with La)"], "other_endings": [], "bonding": "shortest distance across 2.24 Å (O–Ti, the film's atom first); contacts within 1.17 times their covalent radii and 0.7 Å of both atoms' shortest: O–Ti 1.1 per nm² at 2.24 Å, La–O 6.6 per nm² at 2.39–2.70 Å, O–Ba 6.6 per nm² at 2.71–3.08 Å, Si–Ba 1.1 per nm² at 3.46 Å", "structure": {"cell_A": [[0.0, 5.683, 0.0], [-15.886, 0.0, 0.0], [0.0, 0.0, 56.0]], "symbols": "O Ba Ti O O O Ba Ti O O O Ba Ti O O O Ba Ti O O O Ba Ti O O O Ba Ti O O O Ba Ti O O O Ba Ti O O O Ba Ti O O O Ba Ti O O O Ba Ti O O O Ba Ti O O O Ba Ti O O O Ba Ti O O O Ba Ti O O O Ba Ti O O O Ba Ti O O O Ba Ti O O O Ba Ti O O O Ba Ti O O O Ba Ti O O O Ba Ti O O O Ba Ti O O O Ba Ti O O O Ba Ti O O O Ba Ti O O O Ba Ti O O O Ba Ti O O La La O O O O O La O Si O O Si O Si Si O O O La O O O O La O O O Si Si O Si O O Si O La O O O O O La La La La O O O O O La O Si O O Si O Si Si O O O La O O O O La O O O Si Si O Si O O Si O La O O O O O La La La La O O O O O La O Si O O Si O Si Si O O O La O O O O La O O O Si Si O Si O O Si O La O O O O O La La", "substrate_atoms": 140, "positions_from_the_learned_potential_A": [[-9.93, 1.42, 7.55], [-11.91, 0.01, 8.61], [-9.92, 2.63, 8.8], [-11.92, 3.01, 8.71], [-9.93, 1.51, 10.22], [-9.93, 4.43, 10.1], [-11.91, 2.85, 11.6], [-9.92, 5.6, 11.54], [-11.92, 0.06, 11.55], [-9.93, 4.35, 12.96], [-9.93, 1.51, 13.01], [-11.91, 0.01, 14.4], [-9.93, 2.78, 14.4], [-11.91, 2.92, 14.4], [-9.93, 1.51, 15.79], [-9.93, 4.35, 15.84], [-11.91, 2.85, 17.23], [-9.93, 5.62, 17.23], [-11.91, 0.08, 17.23], [-9.93, 4.35, 18.63], [-9.93, 1.51, 18.67], [-11.91, 0.01, 20.07], [-9.93, 2.78, 20.07], [-11.91, 2.92, 20.07], [-9.92, 1.52, 21.45], [-9.91, 4.36, 21.51], [-11.93, 2.88, 22.83], [-9.99, 5.67, 22.87], [-11.86, 0.07, 22.92], [-9.85, 4.45, 24.3], [-9.93, 1.59, 24.26], [-11.85, 0.03, 25.68], [-10.04, 2.86, 25.64], [-11.91, 3.13, 25.58], [-10.11, 1.62, 26.92], [-5.96, 1.42, 7.55], [-7.94, 0.01, 8.61], [-5.95, 2.63, 8.8], [-7.95, 3.01, 8.71], [-5.96, 1.51, 10.22], [-5.96, 4.43, 10.1], [-7.94, 2.85, 11.6], [-5.95, 5.6, 11.54], [-7.95, 0.06, 11.55], [-5.96, 4.35, 12.96], [-5.96, 1.51, 13.01], [-7.94, 0.01, 14.4], [-5.96, 2.78, 14.4], [-7.94, 2.92, 14.4], [-5.96, 1.51, 15.79], [-5.96, 4.35, 15.84], [-7.94, 2.85, 17.23], [-5.96, 5.62, 17.23], [-7.94, 0.08, 17.23], [-5.96, 4.35, 18.63], [-5.96, 1.51, 18.67], [-7.94, 0.01, 20.07], [-5.96, 2.78, 20.07], [-7.94, 2.92, 20.07], [-5.94, 1.52, 21.46], [-5.94, 4.35, 21.56], [-7.96, 2.87, 22.87], [-5.98, 5.62, 22.93], [-7.88, 0.1, 22.9], [-5.99, 4.43, 24.41], [-5.93, 1.5, 24.29], [-8.0, 5.65, 25.72], [-5.9, 2.74, 25.57], [-7.93, 2.97, 25.81], [-5.96, 1.79, 27.04], [-1.99, 1.42, 7.55], [-3.97, 0.01, 8.61], [-1.98, 2.63, 8.8], [-3.98, 3.01, 8.71], [-1.99, 1.51, 10.22], [-1.99, 4.43, 10.1], [-3.97, 2.85, 11.6], [-1.98, 5.6, 11.54], [-3.97, 0.06, 11.55], [-1.99, 4.35, 12.96], [-1.99, 1.51, 13.01], [-3.97, 0.01, 14.4], [-1.99, 2.78, 14.4], [-3.97, 2.92, 14.4], [-1.99, 1.51, 15.79], [-1.99, 4.35, 15.84], [-3.97, 2.85, 17.23], [-1.99, 5.62, 17.23], [-3.97, 0.08, 17.23], [-1.99, 4.35, 18.63], [-1.99, 1.51, 18.67], [-3.97, 0.01, 20.07], [-1.99, 2.78, 20.07], [-3.97, 2.92, 20.07], [-1.99, 1.54, 21.45], [-1.98, 4.36, 21.62], [-3.97, 2.85, 22.86], [-2.05, 5.6, 23.03], [-3.94, 0.06, 22.96], [-1.92, 4.47, 24.5], [-1.98, 1.57, 24.29], [-4.05, 0.04, 26.31], [-2.0, 2.74, 25.64], [-3.95, 3.06, 25.67], [-2.09, 1.58, 27.02], [-13.9, 1.42, 7.55], [-15.88, 0.01, 8.61], [-13.89, 2.63, 8.8], [-0.0, 3.01, 8.71], [-13.9, 1.51, 10.22], [-13.9, 4.43, 10.1], [-15.88, 2.85, 11.6], [-13.89, 5.6, 11.54], [-0.0, 0.06, 11.55], [-13.9, 4.35, 12.96], [-13.9, 1.51, 13.01], [0.0, 0.01, 14.4], [-13.9, 2.78, 14.4], [0.0, 2.92, 14.4], [-13.9, 1.51, 15.79], [-13.9, 4.35, 15.84], [0.0, 2.85, 17.23], [-13.9, 5.62, 17.23], [0.0, 0.08, 17.23], [-13.9, 4.35, 18.63], [-13.9, 1.51, 18.67], [0.0, 0.01, 20.07], [-13.9, 2.78, 20.07], [0.0, 2.92, 20.07], [-13.9, 1.53, 21.45], [-13.91, 4.35, 21.56], [-0.02, 2.86, 22.87], [-14.04, 5.61, 22.96], [-15.87, 0.1, 22.9], [-13.95, 4.43, 24.42], [-13.88, 1.51, 24.26], [-15.85, 0.03, 26.51], [-13.94, 2.7, 25.59], [-15.83, 2.94, 25.78], [-13.54, 1.62, 26.98], [-0.18, 4.72, 48.45], [-6.32, 5.0, 48.27], [-14.42, 3.14, 48.34], [-14.18, 0.41, 47.99], [-6.62, 1.6, 48.11], [-8.35, 4.53, 47.82], [-1.4, 0.77, 47.84], [-12.26, 4.5, 47.38], [-4.87, 3.41, 47.2], [-14.23, 1.89, 47.28], [-1.57, 3.41, 47.15], [-4.58, 0.58, 47.06], [-5.52, 1.93, 46.98], [-10.37, 0.25, 46.74], [-1.22, 1.88, 46.66], [-9.35, 4.68, 46.57], [-12.87, 2.3, 46.51], [-10.36, 3.4, 46.41], [-15.51, 1.89, 46.26], [-3.27, 4.78, 45.79], [-6.13, 1.91, 45.44], [-2.07, 1.36, 45.4], [-12.61, 5.28, 45.37], [-8.4, 4.81, 45.24], [-11.23, 1.76, 44.88], [-14.87, 4.57, 44.31], [-4.18, 3.23, 44.13], [-1.65, 4.21, 44.12], [-5.25, 1.99, 44.08], [-13.29, 4.8, 43.99], [-4.42, 0.6, 43.8], [-8.81, 4.79, 43.68], [-9.85, 0.35, 43.35], [-12.64, 3.44, 43.38], [-0.28, 4.53, 43.35], [-9.6, 3.42, 43.24], [-2.19, 1.88, 43.14], [-12.99, 0.36, 42.98], [-6.17, 2.4, 42.81], [-7.52, 5.12, 42.76], [-0.4, 0.22, 42.46], [-0.19, 3.29, 42.25], [-5.26, 4.65, 42.06], [-8.2, 1.78, 41.92], [-11.23, 4.73, 41.59], [-14.17, 1.85, 41.45], [-3.35, 3.21, 41.26], [-3.14, 0.6, 41.04], [-11.91, 1.37, 40.74], [-13.26, 4.1, 40.69], [-6.45, 0.45, 40.53], [-1.36, 4.61, 40.37], [-9.84, 3.08, 40.27], [-3.27, 1.97, 40.16], [-6.8, 3.05, 40.13], [-9.58, 0.47, 40.16], [-10.62, 1.71, 39.83], [-15.01, 0.23, 39.75], [-6.16, 1.69, 39.5], [-14.19, 4.53, 39.45], [-1.93, 2.34, 39.33], [-15.24, 3.29, 39.3], [-4.58, 1.92, 39.2], [-8.09, 4.68, 38.75], [-11.03, 1.74, 38.26], [-6.93, 1.18, 38.17], [-1.49, 5.28, 38.21], [-13.28, 4.74, 38.12], [-0.34, 1.79, 37.63], [-3.85, 4.56, 37.18], [-9.07, 3.18, 37.08], [-6.5, 4.13, 37.04], [-10.12, 1.94, 36.93], [-2.27, 4.78, 36.88], [-9.3, 0.56, 36.63], [-13.69, 4.76, 36.55], [-14.73, 0.32, 36.22], [-1.63, 3.41, 36.25], [-5.16, 4.5, 36.22], [-14.48, 3.39, 36.11], [-7.06, 1.85, 36.01], [-1.98, 0.33, 35.84], [-11.05, 2.37, 35.68], [-12.4, 5.09, 35.63], [-5.28, 0.19, 35.33], [-5.07, 3.26, 35.12], [-10.14, 4.62, 34.93], [-13.08, 1.75, 34.79], [-0.22, 4.7, 34.46], [-3.16, 1.82, 34.32], [-8.23, 3.18, 34.13], [-8.02, 0.57, 33.91], [-0.9, 1.34, 33.61], [-2.26, 4.07, 33.56], [-11.33, 0.42, 33.4], [-6.24, 4.58, 33.24], [-14.71, 3.05, 33.14], [-8.15, 1.94, 33.05], [-11.64, 3.06, 33.03], [-14.45, 0.42, 33.05], [-15.47, 1.67, 32.72], [-3.98, 0.21, 32.57], [-11.02, 1.69, 32.4], [-3.17, 4.48, 32.29], [-6.76, 2.3, 32.32], [-4.24, 3.26, 32.22], [-9.43, 1.9, 32.09], [-12.9, 4.73, 31.44], [-15.86, 1.64, 31.12], [-11.79, 1.25, 31.07], [-6.76, 5.36, 31.13], [-2.33, 4.64, 30.88], [-5.26, 1.61, 30.62], [-8.78, 4.04, 29.76], [-13.82, 3.03, 30.02], [-11.39, 4.21, 29.52], [-14.76, 1.74, 29.83], [-7.21, 4.63, 29.76], [-13.86, 0.4, 29.72], [-3.06, 4.39, 29.36], [-4.08, 5.64, 29.24], [-6.44, 3.24, 29.52], [-10.0, 4.81, 28.93], [-3.61, 2.89, 29.37], [-11.9, 1.96, 28.87], [-7.11, 5.65, 28.53], [-15.77, 1.8, 28.59], [-1.9, 4.69, 28.27], [-9.84, 0.69, 29.22], [-9.86, 4.34, 27.36], [-1.88, 1.37, 29.36], [-8.1, 2.09, 28.23]], "relaxed_positions_A": [[-9.93, 1.42, 7.55], [-11.91, 0.01, 8.61], [-9.92, 2.63, 8.8], [-11.92, 3.01, 8.71], [-9.93, 1.51, 10.22], [-9.93, 4.43, 10.1], [-11.91, 2.85, 11.6], [-9.92, 5.6, 11.54], [-11.92, 0.06, 11.55], [-9.93, 4.35, 12.96], [-9.93, 1.51, 13.01], [-11.91, 0.01, 14.4], [-9.93, 2.78, 14.4], [-11.91, 2.92, 14.4], [-9.93, 1.51, 15.79], [-9.93, 4.35, 15.84], [-11.91, 2.85, 17.23], [-9.93, 5.62, 17.23], [-11.91, 0.08, 17.23], [-9.93, 4.35, 18.63], [-9.93, 1.51, 18.67], [-11.91, 0.01, 20.07], [-9.93, 2.78, 20.07], [-11.91, 2.92, 20.07], [-9.92, 1.52, 21.44], [-9.91, 4.36, 21.5], [-11.93, 2.88, 22.84], [-9.98, 5.67, 22.87], [-11.87, 0.07, 22.91], [-9.86, 4.45, 24.29], [-9.93, 1.58, 24.26], [-11.86, 0.02, 25.67], [-10.04, 2.85, 25.65], [-11.92, 3.11, 25.58], [-10.12, 1.59, 26.9], [-5.96, 1.42, 7.55], [-7.94, 0.01, 8.61], [-5.95, 2.63, 8.8], [-7.95, 3.01, 8.71], [-5.96, 1.51, 10.22], [-5.96, 4.43, 10.1], [-7.94, 2.85, 11.6], [-5.95, 5.6, 11.54], [-7.95, 0.06, 11.55], [-5.96, 4.35, 12.96], [-5.96, 1.51, 13.01], [-7.94, 0.01, 14.4], [-5.96, 2.78, 14.4], [-7.94, 2.92, 14.4], [-5.96, 1.51, 15.79], [-5.96, 4.35, 15.84], [-7.94, 2.85, 17.23], [-5.96, 5.62, 17.23], [-7.94, 0.08, 17.23], [-5.96, 4.35, 18.63], [-5.96, 1.51, 18.67], [-7.94, 0.01, 20.07], [-5.96, 2.78, 20.07], [-7.94, 2.92, 20.07], [-5.94, 1.52, 21.45], [-5.94, 4.34, 21.55], [-7.96, 2.87, 22.88], [-5.98, 5.62, 22.93], [-7.89, 0.1, 22.89], [-5.99, 4.43, 24.41], [-5.94, 1.49, 24.27], [-8.0, 5.64, 25.71], [-5.91, 2.73, 25.57], [-7.93, 2.96, 25.81], [-5.96, 1.76, 27.03], [-1.99, 1.42, 7.55], [-3.97, 0.01, 8.61], [-1.98, 2.63, 8.8], [-3.98, 3.01, 8.71], [-1.99, 1.51, 10.22], [-1.99, 4.43, 10.1], [-3.97, 2.85, 11.6], [-1.98, 5.6, 11.54], [-3.97, 0.06, 11.55], [-1.99, 4.35, 12.96], [-1.99, 1.51, 13.01], [-3.97, 0.01, 14.4], [-1.99, 2.78, 14.4], [-3.97, 2.92, 14.4], [-1.99, 1.51, 15.79], [-1.99, 4.35, 15.84], [-3.97, 2.85, 17.23], [-1.99, 5.62, 17.23], [-3.97, 0.08, 17.23], [-1.99, 4.35, 18.63], [-1.99, 1.51, 18.67], [-3.97, 0.01, 20.07], [-1.99, 2.78, 20.07], [-3.97, 2.92, 20.07], [-1.99, 1.54, 21.45], [-1.98, 4.36, 21.6], [-3.97, 2.85, 22.86], [-2.05, 5.6, 23.03], [-3.94, 0.06, 22.94], [-1.92, 4.47, 24.49], [-1.98, 1.57, 24.28], [-4.06, 0.03, 26.33], [-2.0, 2.72, 25.64], [-3.95, 3.04, 25.66], [-2.08, 1.56, 27.0], [-13.9, 1.42, 7.55], [-15.88, 0.01, 8.61], [-13.89, 2.63, 8.8], [-0.0, 3.01, 8.71], [-13.9, 1.51, 10.22], [-13.9, 4.43, 10.1], [-15.88, 2.85, 11.6], [-13.89, 5.6, 11.54], [-0.0, 0.06, 11.55], [-13.9, 4.35, 12.96], [-13.9, 1.51, 13.01], [0.0, 0.01, 14.4], [-13.9, 2.78, 14.4], [0.0, 2.92, 14.4], [-13.9, 1.51, 15.79], [-13.9, 4.35, 15.84], [0.0, 2.85, 17.23], [-13.9, 5.62, 17.23], [0.0, 0.08, 17.23], [-13.9, 4.35, 18.63], [-13.9, 1.51, 18.67], [0.0, 0.01, 20.07], [-13.9, 2.78, 20.07], [0.0, 2.92, 20.07], [-13.9, 1.52, 21.45], [-13.9, 4.35, 21.55], [-0.03, 2.86, 22.88], [-14.03, 5.61, 22.95], [-15.87, 0.1, 22.89], [-13.95, 4.43, 24.4], [-13.88, 1.51, 24.24], [-15.84, 0.02, 26.53], [-13.94, 2.69, 25.59], [-15.84, 2.92, 25.76], [-13.56, 1.6, 26.96], [-0.17, 4.72, 48.46], [-6.31, 5.0, 48.28], [-14.41, 3.14, 48.35], [-14.17, 0.41, 48.0], [-6.62, 1.6, 48.12], [-8.34, 4.53, 47.83], [-1.4, 0.77, 47.85], [-12.25, 4.5, 47.39], [-4.86, 3.41, 47.21], [-14.22, 1.89, 47.29], [-1.57, 3.41, 47.16], [-4.58, 0.58, 47.07], [-5.52, 1.93, 46.99], [-10.37, 0.25, 46.75], [-1.22, 1.88, 46.67], [-9.35, 4.68, 46.58], [-12.87, 2.3, 46.52], [-10.35, 3.4, 46.42], [-15.51, 1.89, 46.27], [-3.26, 4.78, 45.79], [-6.13, 1.91, 45.45], [-2.07, 1.36, 45.41], [-12.61, 5.28, 45.38], [-8.39, 4.81, 45.25], [-11.23, 1.76, 44.89], [-14.87, 4.57, 44.32], [-4.18, 3.23, 44.14], [-1.64, 4.21, 44.13], [-5.25, 1.99, 44.09], [-13.29, 4.8, 44.0], [-4.42, 0.6, 43.8], [-8.81, 4.79, 43.69], [-9.85, 0.35, 43.36], [-12.63, 3.44, 43.39], [-0.27, 4.53, 43.36], [-9.59, 3.42, 43.25], [-2.18, 1.88, 43.15], [-12.98, 0.36, 42.98], [-6.16, 2.4, 42.82], [-7.52, 5.12, 42.77], [-0.39, 0.22, 42.47], [-0.19, 3.29, 42.26], [-5.26, 4.65, 42.07], [-8.2, 1.78, 41.93], [-11.23, 4.73, 41.6], [-14.17, 1.85, 41.46], [-3.35, 3.21, 41.27], [-3.14, 0.6, 41.05], [-11.91, 1.37, 40.75], [-13.26, 4.1, 40.7], [-6.44, 0.45, 40.54], [-1.35, 4.61, 40.38], [-9.83, 3.08, 40.28], [-3.26, 1.97, 40.17], [-6.8, 3.06, 40.14], [-9.57, 0.47, 40.17], [-10.62, 1.71, 39.84], [-15.01, 0.23, 39.76], [-6.16, 1.69, 39.51], [-14.18, 4.53, 39.46], [-1.93, 2.34, 39.34], [-15.24, 3.29, 39.31], [-4.57, 1.92, 39.21], [-8.09, 4.68, 38.76], [-11.03, 1.74, 38.27], [-6.93, 1.18, 38.18], [-1.49, 5.28, 38.22], [-13.27, 4.74, 38.13], [-0.33, 1.79, 37.64], [-3.85, 4.56, 37.19], [-9.07, 3.18, 37.09], [-6.49, 4.13, 37.05], [-10.12, 1.94, 36.94], [-2.26, 4.78, 36.89], [-9.29, 0.56, 36.63], [-13.69, 4.76, 36.56], [-14.73, 0.32, 36.23], [-1.63, 3.41, 36.26], [-5.15, 4.5, 36.23], [-14.47, 3.39, 36.12], [-7.06, 1.85, 36.02], [-1.98, 0.33, 35.85], [-11.04, 2.37, 35.69], [-12.4, 5.09, 35.64], [-5.27, 0.19, 35.34], [-5.06, 3.26, 35.13], [-10.14, 4.62, 34.93], [-13.08, 1.75, 34.8], [-0.22, 4.7, 34.47], [-3.16, 1.82, 34.33], [-8.23, 3.18, 34.14], [-8.02, 0.57, 33.92], [-0.9, 1.34, 33.62], [-2.25, 4.07, 33.57], [-11.32, 0.42, 33.41], [-6.23, 4.58, 33.25], [-14.71, 3.05, 33.15], [-8.14, 1.94, 33.06], [-11.64, 3.05, 33.03], [-14.45, 0.42, 33.04], [-15.47, 1.67, 32.73], [-3.97, 0.21, 32.56], [-11.02, 1.68, 32.4], [-3.16, 4.48, 32.3], [-6.76, 2.31, 32.32], [-4.23, 3.26, 32.22], [-9.43, 1.9, 32.09], [-12.9, 4.72, 31.49], [-15.86, 1.65, 31.12], [-11.78, 1.23, 31.07], [-6.75, 5.34, 31.11], [-2.31, 4.63, 30.88], [-5.25, 1.61, 30.65], [-8.77, 4.02, 29.75], [-13.83, 3.03, 30.02], [-11.38, 4.19, 29.53], [-14.76, 1.73, 29.84], [-7.2, 4.61, 29.75], [-13.86, 0.41, 29.73], [-3.05, 4.37, 29.37], [-4.08, 5.62, 29.24], [-6.43, 3.22, 29.49], [-10.0, 4.78, 28.93], [-3.59, 2.87, 29.37], [-11.92, 1.94, 28.88], [-7.12, 5.62, 28.5], [-15.77, 1.78, 28.59], [-1.9, 4.67, 28.26], [-9.83, 0.67, 29.2], [-9.87, 4.29, 27.36], [-1.87, 1.35, 29.37], [-8.1, 2.07, 28.23]], "largest_force_eV_per_A": 0.071}, "notes_on_the_results": {"warnings": ["BaTiO₃'s bare levels, and so the dipole, are those of its partly filled plane, and may be far from a real surface's. So may the line-up, where the crystals hardly bond.", "Alone, the slab of La₂Si₂O₇ has states deep in its gap, as a face that isn't fully reconstructed does. Its bare levels, the dipole and the work may therefore be far from a real surface's, and so may the line-up where the crystals hardly bond.", "The joined cell has rearranged, moving an atom of La in La₂Si₂O₇ by 1.8 Å, and another search could end elsewhere.", "Alone, the slab of La₂Si₂O₇ has rearranged, moving an atom of La by 2.4 Å. Its bare levels are that slab's, and the work is measured against it."]}, "run_times": ["structure search with the learned potential PET-MAD and D3 (272 atoms): 1,031 s on 16 vCPUs (AMD EPYC).", "r²SCAN+rVV10 potentials and edges of a bulk crystal in our DFT code, 2 runs (5 to 44 atoms): 11 to 17 s each on 16 vCPUs (AMD EPYC, Intel Xeon).", "HSE06 band edges of a bulk crystal in our DFT code (5 atoms): 19 s on 16 vCPUs (Intel Xeon).", "HSE06 band edges of a bulk crystal in our DFT code (44 atoms): 19 s on 60 vCPUs (AMD EPYC).", "r²SCAN+rVV10 relaxation of a slab in our DFT code, 3 runs (132 to 272 atoms): 237 to 1,935 s each on 16 vCPUs (Intel Xeon).", "r²SCAN+rVV10 single point of a slab in our DFT code, 3 runs (132 to 272 atoms): 104 to 506 s each on 16 vCPUs (AMD EPYC)."]}